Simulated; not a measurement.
{"formula": "Sr2Pt3Al9", "space_group": "Cmcm", "property": "Bader charges", "method": {"name": "r²SCAN, with Bader's analysis of the density", "program": "our DFT code", "known_error": "In our tests on over 100 crystals, our DFT code's and VASP's mean charges of an element differed by 0.01 e in the median, and by about 0.3 e at most, in perchlorates, where our DFT code's match a calculation with all the electrons."}, "notes": ["Sites are numbered by element in the order of the structure's list, and are given only where an element's atoms differ by 0.05 e or more.", "A Bader charge is not an oxidation state: in a salt it's usually smaller, and in an alloy it also counts how the atoms share the space.", "Our own script averages the atoms' charges, and gives any maximum of the density on a bond between two like atoms of a non-metal or metalloid to those atoms.", "Electrons between the atoms, as in an electride, count as an atom's unless the density has a maximum there.", "The values leave out spin–orbit coupling."], "values": {"mean_charges_e": {"Sr": 1.2, "Pt": -4.36, "Al": 1.19}, "charges_of_unlike_sites_e": {"Al1": 0.88, "Al2": 1.44, "Al3": 0.82, "Al4": 1.32}, "mean_basin_volumes_Å3": {"Sr": 17.0, "Pt": 37.8, "Al": 11.1}}, "structure": {"cell": {"a": 13.245, "b": 7.725, "c": 9.669}, "sites": [["Sr", "8g", 0.163, 0.1669, 0.25], ["Pt", "4a", 0, 0, 0], ["Pt", "8e", 0.3297, 0, 0], ["Al", "4c", 0, 0.8654, 0.25], ["Al", "8f", 0, 0.3353, 0.0491], ["Al", "8g", 0.1006, 0.5588, 0.25], ["Al", "16h", 0.1655, 0.1693, 0.5729]], "relaxed_in": "r²SCAN", "starting_structure": "a guess, made by putting other elements into another crystal's structure, and relaxing or resizing it with learned potentials"}, "ground_state": {"method": "r²SCAN", "program": "our DFT code", "energy_above_hull_meV_per_atom": 9, "magnetic_order": "none"}, "run_times": {"this_property": ["Our DFT code, r²SCAN single point with Bader charges (28 atoms, 180 k-points): 37 s on 16 vCPUs (Intel Xeon)."]}}